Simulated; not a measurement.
{"formula": "La3HfP5", "space_group": "P6_3/mcm", "property": "Bader charges", "method": {"name": "r²SCAN, with Bader's analysis of the density", "program": "our DFT code", "known_error": "In our tests on over 100 crystals, our DFT code's and VASP's mean charges of an element differed by 0.01 e in the median, and by about 0.3 e at most, in perchlorates, where our DFT code's match a calculation with all the electrons."}, "notes": ["Sites are numbered by element in the order of the structure's list, and are given only where an element's atoms differ by 0.05 e or more.", "A Bader charge is not an oxidation state: in a salt it's usually smaller, and in an alloy it also counts how the atoms share the space.", "Our own script averages the atoms' charges, and gives any maximum of the density on a bond between two like atoms of a non-metal or metalloid to those atoms.", "Electrons between the atoms, as in an electride, count as an atom's unless the density has a maximum there.", "The values leave out spin–orbit coupling."], "structure": {"cell": {"a": 8.808, "c": 5.986}, "sites": [["La", "6g", 0.3842, 0, 0.25], ["Hf", "2b", 0, 0, 0], ["P", "4d", "1/3", "2/3", 0], ["P", "6g", 0.754, 0, 0.25]], "relaxed_in": "r²SCAN", "starting_structure": "a guess, made by putting other elements into another crystal's structure, and relaxing or resizing it with learned potentials"}, "values": {"mean_charges_e": {"La": 1.67, "Hf": 1.74, "P": -1.35}, "charges_of_unlike_sites_e": {"P1": -1.15, "P2": -1.48}, "mean_basin_volumes_Å3": {"La": 20.7, "Hf": 12.9, "P": 25.2}}, "ground_state": {"method": "r²SCAN", "program": "our DFT code", "energy_above_hull_meV_per_atom": 95, "magnetic_order": "none"}, "run_times": {"this_property": ["Our DFT code, r²SCAN single point with Bader charges (18 atoms, 324 k-points): 18 s on 16 vCPUs (AMD EPYC)."]}}